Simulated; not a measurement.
{"property": "local vibrational modes of a defect", "host": "zinc-blende GaAs", "formula": "GaAs", "defect": "F on a site of As", "symbol": "F_As", "charge": "+2", "space_group_of_the_host": "F-43m", "series": ["Local modes of an atom on a site of As in zinc-blende GaAs", "Local modes of F_As in zinc-blende GaAs, by charge", "Local modes of F_As(+2) across hosts"], "method": "Every value is calculated by DFT, and not measured, in the plane-wave PAW program VASP 6.6.1, and is in the meta-GGA r²SCAN unless it's under another method's name. The cell has 64 sites, on the lattice of r²SCAN in our DFT code, with a shifted 2×2×2 k-mesh, a cutoff of 500 eV and the PAW files As_GW, F_GW_new and Ga_d_GW. Its charge has a uniform background, and its forces no correction for that. Each run began with a rough one in PBEsol, from neutral atoms, whose mismatch in charge can set off a BRMIX warning there. The form and spin that it starts from were the lowest at this charge in HSE06, in a search of many sites, shapes and spins in our DFT code, in which this charge is stable for some Fermi levels. That leaves out states whose carrier spreads into the host's bands. Such a search misses a lower form in about 4% of cases. r²SCAN relaxed that start, and moved the light atom (F#1) by ±0.02 Å along three axes. The other force constants began as the perfect supercell's in r²SCAN, with guessed springs for new bonds. Those that a local mode needs were then calculated, by further moves along it, until at least 95% of it lay along calculated moves. That analysis is by our own code. To compare methods, r²SCAN, the screened hybrid HSE06 and the GGAs PBEsol and RPBE were each set to relax the defect in a cell of 64 sites with one k-point, and to move one light atom there along its stiffest axis. All keep that one lattice. Each method's own would change its values. There is no dispersion term, spin–orbit coupling, temperature or zero-point expansion of the lattice.", "lab_check": "For modes of heavier atoms, r²SCAN passed a check against 45 measured lines in semiconductors, with none in an oxide. It found no mode for one. Its harmonic values of the rest were 2.0% off on average and 9% at worst, and its changes between defects in one host were 8% off, with the right sign in 269 of the 270 that were over 3%. HSE06 was about 2% off, and PBEsol and RPBE 3 to 4% too low. Over both H and heavier atoms, 45 isotope shifts were 4.6% off. Most of the measured lines were read in abstracts, reviews and tables, and no mode in a gap of the host's bands was among them.", "known_error": "No larger cell was tried in this host. In silicon, a cell of this size with this k-mesh mostly gave wavenumbers up to 3% lower than one of 216 sites, and another structure for H beside Pt or Ag. Harder PAW files at 950 eV changed 115 defects' modes by 0.5% on average and 7% at most. Moving every atom changed three defects' by at most 0.2%. A mode near a band's edge can count as local in one cell and not in another, and one can be missed if it's weakly localised, above all in a gap, or if it lies mostly on a displaced neighbour. Under 1,000 cm⁻¹ HSE06's values, which come from its forces, are now and then rough. ", "definitions": "A local mode here lies outside the perfect crystal's phonon bands (over 1% above their top, or in a gap and 2.5% clear of them), and has at least 30% of its kinetic energy on the light atoms and their neighbours. The defect's other atoms may have modes of their own, which are given apart, and only where they were calculated and lie over 2% above the bands. The point group is that of the atoms within about 3 Å of the defect, to 0.05 Å. Modes that it makes degenerate are given as one, at their mean, since the cell's shape and its k-points can split them, and can lower the point group too. Wavenumbers are harmonic unless they're called anharmonic, and are for each element's commonest isotope. Whether a mode shows in infrared absorption or Raman scattering isn't calculated. A light atom's force constants and own wavenumbers are with every other atom held, along its three principal axes, and aren't lines of a spectrum. Its quartiles are those of the wavenumbers among which its kinetic energy along that axis is shared once all atoms move. Inside the host's bands these are rough, since they rest mostly on the perfect crystal's force constants, and are no sharp lines. A small v is a vacancy.", "structure_in_r²SCAN": {"shape": "One F lies 0.77 Å from a 4-fold site of As, with 2 Ga at 2.06 Å.", "point_group": "C2v", "atoms_Å": {"F#1": "0.000 0.000 0.000", "Ga#2": "0.772 -1.349 1.351", "Ga#3": "0.773 1.355 -1.353"}, "largest_force_left_eV/Å": 0.008}, "electrons_in_r²SCAN": {"net_spin_μB": 0, "least_gap_within_one_spin_at_the_k_point_eV": 1.4, "energies_of_other_net_spins_above_it_unrelaxed_with_64_sites_and_one_k_point_eV": {"2 μB": 1.36}}, "top_of_the_host's_phonon_bands_in_r²SCAN": "285 cm⁻¹, from the force constants of a perfect cell of 216 sites. Those lack the long-range field of the longest longitudinal optical waves, which may lie higher, or in a gap. Without that field a gap among the optical bands can also close, and a mode in it then isn't listed.", "local_modes": "In r²SCAN none was found about F#1, whose motion is shared among the host's own modes, or only weakly localised.", "light_atoms_in_r²SCAN": [{"atom": "F#1", "neighbours_Å": {"Ga#2": 2.059, "Ga#3": 2.065}, "angle_between_them_°": 136, "principal_axes": [{"axis": "0.10 -0.70 0.71", "force_constant_eV/Å²": 3.44, "own_wavenumber_cm⁻¹": 222, "quartiles_cm⁻¹": [200, 210, 240]}, {"axis": "-1.00 -0.07 0.07", "force_constant_eV/Å²": 2.94, "own_wavenumber_cm⁻¹": 205, "quartiles_cm⁻¹": [180, 220, 240]}, {"axis": "0.00 0.71 0.71", "force_constant_eV/Å²": 1.72, "own_wavenumber_cm⁻¹": 157, "quartiles_cm⁻¹": [150, 150, 170]}]}], "own_wavenumber_of_F#1_along_its_stiffest_axis": {"by_method_with_64_sites_and_one_k_point_cm⁻¹": {"r²SCAN": 226, "HSE06": 213, "PBEsol": 225, "RPBE": 202}, "methods'_range_as_%_of_their_mean": 11.2}, "bonds_by_method_with_64_sites_and_one_k_point_Å": {"mean from F#1 to Ga#2 and Ga#3": {"r²SCAN": 2.063, "HSE06": 2.064, "PBEsol": 2.058, "RPBE": 2.114}}, "host_crystal": {"primitive_cell_Å": ["2.8340 -2.8341 0.0000", "-2.8340 0.0000 -2.8340", "2.8340 2.8341 0.0000"], "supercell_matrices": {"64 sites": [[2, 4, 2], [2, 0, 2], [2, 0, -2]]}}, "run_times": ["r²SCAN relaxation, force constants and local modes, in VASP, in the small cell, on a 2×2×2 k-mesh (64 atoms): 1,938 s on 32 vCPUs (AMD EPYC).", "r²SCAN relaxation and displacements, in VASP, in the small cell (64 atoms): 888 s on 16 vCPUs (Intel Xeon).", "HSE06 relaxation and displacements, in VASP, in the small cell (64 atoms): 2,070 s on 32 vCPUs (AMD EPYC).", "PBEsol relaxation and displacements, in VASP, in the small cell (64 atoms): 351 s on 16 vCPUs (Intel Xeon).", "RPBE relaxation and displacements, in VASP, in the small cell (64 atoms): 326 s on 16 vCPUs (AMD EPYC).", "r²SCAN single point at another spin, in VASP, in the small cell (64 atoms): 153 s on 32 vCPUs (Intel Xeon)."]}